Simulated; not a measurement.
{"formula": "EuY2Cu2Al7", "space_group": "R-3m", "property": "magnetic ground state among collinear orders", "method": {"name": "r²SCAN", "program": "dft", "known_error": "On compounds whose moments are Eu's in our tests, it told rightly whether a magnet has a net moment or is an antiferromagnet in 40 of 65, gave a net moment to 25 of the 51 antiferromagnets, and gave moments to all 6 that have no magnetic order. Its competing phases and elements may have used any of our builds. Put on one zero, their energies agreed within 0.13 meV per atom in nine of ten, but about one magnetic run in fifty ended in another state."}, "notes": ["The moments are spins alone, and a site's is that within a sphere whose radius is about 0.4 of its atom's shortest bond.", "r²SCAN puts Eu's filled 4f levels too high, which narrows the gap of a compound of divalent Eu or closes it, and its volume can be 5% too small.", "r²SCAN can choose the wrong magnetic order in a metal."], "caution": "Some of these results are doubtful; see the notes after them.", "values": {"magnetic_order": "antiferromagnetic", "kind_of_order_is_decided_in_this_method": true, "net_moment_μB_per_formula_unit": 0.0, "site_moments_μB": {"Eu": [6.78, -6.78], "Y": [0.04, -0.04]}, "list_of_orders": [{"order": "the ground state's order (spins opposed in 2/3 of the Eu–Eu pairs at 5.53 Å and 2/3 at 9.06 Å)", "energy_meV_per_magnetic_atom": -11.0}, {"order": "spins opposed in 2/3 of the Eu–Eu pairs at 5.53 Å and 1/3 at 9.06 Å", "energy_meV_per_magnetic_atom": -8.7}, {"order": "spins opposed in none of the Eu–Eu pairs at 5.53 Å and all at 9.06 Å", "energy_meV_per_magnetic_atom": -5.4}, {"order": "parallel spins", "energy_meV_per_magnetic_atom": 0}]}, "structure": {"cell": {"a": 5.528, "c": 25.426}, "sites": [["Eu", "3a", 0, 0, 0], ["Y", "6c", 0, 0, 0.142], ["Cu", "6c", 0, 0, 0.3352], ["Al", "3b", 0, 0, 0.5], ["Al", "18h", 0.1637, 0.8363, 0.2546]], "relaxed_in": "r²SCAN", "starting_structure": "a guess, made by putting other elements into another crystal's structure, and relaxing or resizing it with learned potentials"}, "ground_state": {"method": "r²SCAN", "program": "dft", "energy_above_hull_meV_per_atom": 0}, "notes_on_the_results": {"notes": ["By their coarse meshes of k-points, the list's energies can be several meV off.", "Spins are opposed in 2/3 of the Eu–Eu pairs at 5.53 Å. The spins form alternating (012) layers, 4.5 Å apart.", "This is the lowest state found from four collinear starts. The list's distances and energies, per Eu, are from rougher runs with fewer k-points, on the structure relaxed from parallel spins. With the full k-points, and relaxed only where that promised a gain, this state lies 5.7 meV per Eu below parallel spins. Relaxing this order promised next to no gain, so its structure is the one to which the parallel start relaxed."]}}